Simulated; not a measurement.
{"formula": "SrLaZn4", "space_group": "P6/mmm", "property": "plasma frequency and Fermi velocity", "method": {"name": "r²SCAN", "program": "The DFT code and BoltzTraP2 26.3.1", "known_error": "In our tests on 28 metals, its plasma frequencies missed the measured ones by 13% in the median and were mostly too high, most of all in the magnets Fe and FeSn, at 1.7 and 2.6 times the measured."}, "notes": ["BoltzTraP2 interpolated the bands from 1911 irreducible k-points. The sums over the Fermi surface are at 300 K, without spin–orbit coupling. The plasma frequency is Drude's, unscreened. All electrons are taken to have one mean free path λ, which isn't calculated. Correlations that make electrons heavier are left out."], "caution": "The crystal's structure or ground state is in some doubt; see the notes after the results.", "structure": {"cell": {"a": 4.633, "c": 7.726}, "sites": [["Sr", "1a", 0, 0, 0], ["La", "1b", 0, 0, 0.5], ["Zn", "4h", "1/3", "2/3", 0.2831]], "relaxed_in": "r²SCAN", "starting_structure": "a guess, made by putting other elements into another crystal's structure, and relaxing or resizing it with learned potentials"}, "values": {"plasma_frequency_eV": 4.02, "rms_fermi_velocity_1e5_m_per_s": 3.87, "resistivity_times_mean_free_path_1e-16_ohm_m2": 13.8, "lowest_plasma_frequency_eV": 2.81, "highest_plasma_frequency_eV": 4.5, "resistivity_times_mean_free_path_along_best_axis_1e-16_ohm_m2": 11.7, "resistivity_times_mean_free_path_along_worst_axis_1e-16_ohm_m2": 22.1}, "ground_state": {"method": "r²SCAN", "program": "dft", "energy_above_hull_meV_per_atom": 0, "magnetic_order": "none"}, "notes_on_the_results": {"notes": ["The plasma frequency is 4.50 eV in the ab plane and 2.81 along c, with a root mean square of 4.02. On their own k-mesh, these sums have 0.99 states per eV and atom at the Fermi level.", "The resistivity times λ is 11.7 × 10⁻¹⁶ Ω m² in the ab plane and 22.1 along c, with a harmonic mean of 13.8.", "The remaining notes are on the crystal's structure and ground state.", "Learned potentials relaxed some other structures of this formula and put them higher, and DFT didn't calculate them, so one may still be lower."]}, "run_times": {"this_property": ["r²SCAN single point with band energies, 2 runs (6 atoms, 405 k-points): 13 s (bands at 56 k-points) and 14 s (bands at 120 k-points) on 4 vCPUs (AMD EPYC).", "r²SCAN single point with band energies, 8 runs (6 atoms, 405 k-points): from 8 s (bands at 320 k-points) to 14 s (bands at 955 k-points) on 16 vCPUs (AMD EPYC), summing to 81 s.", "BoltzTraP2, band interpolation and Boltzmann transport, 5 runs (6 atoms, 5 bands): from 4 s (56 irreducible k-points) to 32 s (1,911 irreducible k-points) on 4 vCPUs (AMD EPYC), summing to 56 s.", "Together these used 27 vCPU-minutes."]}}